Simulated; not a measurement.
{"material": "R-3m Pt₂Te₃(0001) on F-43m SiC(110)", "family": "metals on semiconductors and insulators", "design": {"substrate": "SiC", "film": "Pt2Te3", "fit": 1}, "method": "One abrupt interface between two stoichiometric slabs in vacuum, at 0 K, with the film strained to the substrate. Indices are on the axes of each space group's standard setting. Each crystal was relaxed beforehand in r²SCAN+rVV10 in VASP. The learned potential PET-MAD ranked its faces and endings, and with D3 chose the arrangement, and but for magnetic metals and some other magnets set the film's thinning and inner displacements and each slab's far face, which DFT holds as they are. r²SCAN+rVV10 in our DFT code (PAW, 480 eV, dipole correction) relaxed up to 6 Å on each side of the interface, and the same atoms of each slab alone, for up to three pairs of endings. The values are those of the pair with the highest work of separation less the cost of its two cuts, which is the potential's less what the bare slabs gain in DFT. Band edges are those of the unstrained bulk crystals in HSE06, plus any spin–orbit shift from r²SCAN in VASP, lined up by the atoms' potentials in each slab's middle, and followed to the interface along any field there.", "check_against_measurements": {"summary": "The barriers were compared with published measurements on 249 pairs, whatever face was measured and with a pair's two barriers related by its measured gap, and were 0.45 eV off for electrons and 0.53 for holes (root mean square), with the largest misses on wide gaps. Their differences between two substrates under one metal beat predicting none, though for electrons only narrowly without the gaps of over 5 eV, but those between two metals on one substrate didn't: they were 0.44 eV off against 0.38, though 70% of those measured at 0.2 eV or more had the right sign. The works were compared with those of 62 pairs, mostly from liquid drops on ceramics or glass and then raised by 28% (the median by which the solid metals' calculated surface energies exceed their liquids' measured surface tensions), and were 0.76 J/m² too high on average, most of all on nitrides, SiC and diamond, and their differences were worse than predicting none (1.04 against 0.54 J/m²). The dipole is unchecked. Where two metals' barriers were calculated to differ by 0.65 eV or more, the measured difference was typically a third of that, so a ranking of metals is the calculation's, and may not hold in real contacts. The 25 electron barriers that were calculated at 0.6 eV or less, with 1.5 eV or more for holes, were 0.5 eV too low on average. About a fifth of the library was added after this comparison: most of its magnets, ordered alloys and semimetals, every crystal of over 24 atoms, and those with Pr, Nd or a noble gas. Eleven electron barriers with those metals, seven of them Cr's, were then 0.77 eV off, or 0.43 without Cr on BN, which was 2.2 eV too low. Three more were stopped unfinished.", "properties": {"electron barrier": {"bar": "missed, with an error in a change of substrate of 0.63 eV, against a bar of 0.40 and 1.31 for predicting no change", "least_change_taken_as_resolved": "0.65 eV"}, "hole barrier": {"bar": "missed, with an error in a change of substrate of 0.80 eV, against a bar of 0.40 and 1.71 for predicting no change", "least_change_taken_as_resolved": "0.8 eV"}}, "failed": {"a barrier's change between two metals on one substrate": "an error of 0.44 eV, against a bar of 0.40 and 0.38 for predicting no change", "work of separation": "an error in a change of 1.04 J/m², against a bar of 0.45 and 0.54 for predicting no change"}}, "known_limit": "Against measurements of liquid metals on crystals with a gap, this method's works of separation did worse than predicting no change. They are those of ideal, clean faces, and can be many times the measured ones, above all on diamond, SiC and nitrides. Our DFT code often warns that a k-mesh, which is shifted off Γ, lacks the crystal's symmetry. For 107 bulk crystals with that warning, the HSE06 gaps were within 0.1 eV of VASP's. Its effect on the slabs is untested.", "warnings": ["Nothing tests how far the two crystals would react in time, or whether this interface could be grown. Other faces, endings or oxygen contents can give very different values."], "caution": "Some of these results are doubtful; see the notes after them.", "substrate": {"formula": "SiC", "space_group": "F-43m", "lattice_lengths_A": [4.35, 4.35, 4.35], "face": "(110)", "cells_in_the_ending": 1, "outer_planes_before_relaxing": "SiC, SiC at 1.5 Å", "on_the_relaxed_bare_face": "each element's outermost atom lies at a depth of 0.0 Å for C and 0.2 Å for Si", "hse06_gap_eV": 2.22, "r2scan_rvv10_gap_without_spin_orbit_coupling_eV": 1.68, "spin_orbit_coupling_included": false, "bare_ionisation_energy_eV": 6.72, "bare_electron_affinity_eV": 4.49}, "film": {"formula": "Pt2Te3", "space_group": "R-3m", "lattice_lengths_A": [4.014, 4.014, 51.778], "face": "(0001)", "cells_in_the_ending": 1, "outer_planes_before_relaxing": "Te, Pt at 1.4 Å, Te at 2.7 Å", "on_the_relaxed_bare_face": "each element's outermost atom lies at a depth of 0.0 Å for Te and 1.4 Å for Pt", "note": "The lattice lengths are the unstrained crystal's, and the bare levels the strained film's.", "bare_work_function_eV": 4.62}, "fit": "8 cells of Pt₂Te₃(0001) on 8 of SiC(110), with [5-4-10] along [3-3-2], in 107.1 Å² and 272 atoms; the film is strained by +0.6% and −4.7% in the plane and +3.5% along its normal", "values": {"electron_barrier_eV": 0.46, "hole_barrier_eV": 1.76, "work_of_separation_J_per_m2": 0.57, "shortest_distance_across_A": 2.28, "interface_dipole_eV": -0.33}, "standard_errors": {}, "definitions": {"electron_barrier_eV": "The substrate's conduction edge less the Fermi level.", "hole_barrier_eV": "The Fermi level less the substrate's valence edge.", "work_of_separation_J_per_m2": "The energy to part the interface into two relaxed slabs, with the film still strained.", "shortest_distance_across_A": "The shortest distance between an atom of the substrate and one of the film.", "interface_dipole_eV": "How far joining raises the film's levels against the substrate's, from where a common vacuum level puts them."}, "search": ["the learned potential PET-MAD, with D3's dispersion, relaxed 32 placings, and has a work of separation of 0.68 J/m² for this one", "SiC ends, before relaxing and in one cell of its face, in SiC, SiC at 1.5 Å", "Pt₂Te₃ ends, before relaxing and in one cell of its face, in Te, Pt at 1.4 Å, Te at 2.7 Å"], "other_endings": [], "bonding": "shortest distance across 2.28 Å (Te–C, the film's atom first); contacts within 1.17 times their covalent radii and 0.7 Å of both atoms' shortest: Te–C 2.8 per nm² at 2.28–2.37 Å, Te–Si 5.6 per nm² at 2.62–2.91 Å", "structure": {"cell_A": [[-9.228, -4.35, 0.0], [6.152, -8.701, 0.0], [0.0, 0.0, 48.0]], "symbols": "Si C Si C Si C Si C Si C Si C Si C Si C Si C Si C Si C Si C Si C Si C Si C Si C Si C Si C Si C Si C Si C Si C Si C Si C Si C Si C Si C Si C Si C Si C Si C Si C Si C Si C Si C Si C Si C Si C Si C Si C Si C Si C Si C Si C Si C Si C Si C Si C Si C Si C Si C Si C Si C Si C Si C Si C Si C Si C Si C Si C Si C Si C Si C Si C Si C Si C Si C Si C Si C Si C Si C Si C Si C Si C Si C Si C Si C Si C Si C Si C Si C Si C Si C Si C Si C Si C Si C Si C Si C Si C Si C Si C Si C Si C Si C Si C Te Pt Te Te Pt Pt Te Te Pt Te Te Pt Te Te Pt Pt Te Te Pt Te Te Pt Te Te Pt Pt Te Te Pt Te Te Pt Te Te Pt Pt Te Te Pt Te Te Pt Te Te Pt Pt Te Te Pt Te Te Pt Te Te Pt Pt Te Te Pt Te Te Pt Te Te Pt Pt Te Te Pt Te Te Pt Te Te Pt Pt Te Te Pt Te", "substrate_atoms": 192, "positions_from_the_learned_potential_A": [[-4.62, -2.4, 7.04], [-6.15, -3.22, 6.8], [-6.15, -4.35, 8.27], [1.54, -9.76, 8.31], [-4.62, -2.18, 9.88], [-6.15, -3.27, 9.85], [-6.15, -4.35, 11.39], [1.54, -9.78, 11.4], [-4.61, -2.18, 12.93], [-6.15, -3.26, 12.93], [-6.15, -4.35, 14.47], [1.54, -9.79, 14.47], [-4.61, -2.18, 16.01], [-6.15, -3.26, 16.01], [-6.15, -4.35, 17.55], [1.54, -9.79, 17.55], [1.54, -10.88, 19.1], [-6.15, -3.26, 19.09], [-6.14, -4.35, 20.63], [1.54, -9.79, 20.66], [1.55, -10.87, 22.23], [-6.13, -3.24, 22.2], [-6.2, -4.53, 23.59], [1.6, -9.63, 23.72], [-1.54, -6.75, 7.04], [-3.08, -7.57, 6.8], [-3.08, -8.7, 8.27], [-1.54, -5.41, 8.31], [-1.54, -6.53, 9.88], [-3.08, -7.62, 9.85], [-3.08, -8.7, 11.39], [-1.54, -5.43, 11.4], [-1.54, -6.53, 12.93], [-3.08, -7.61, 12.93], [-3.08, -8.7, 14.47], [-1.54, -5.44, 14.47], [-1.54, -6.53, 16.01], [-3.08, -7.61, 16.01], [-3.08, -8.7, 17.55], [-1.54, -5.44, 17.55], [-1.54, -6.53, 19.08], [-3.08, -7.61, 19.08], [-3.06, -8.7, 20.61], [-1.55, -5.44, 20.61], [-1.54, -6.53, 22.16], [-3.09, -7.61, 22.19], [-3.0, -8.83, 23.62], [-1.52, -5.41, 23.6], [-1.54, -2.4, 7.04], [-3.08, -3.22, 6.8], [-3.08, -4.35, 8.27], [-1.54, -1.06, 8.31], [-1.54, -2.18, 9.88], [-3.08, -3.27, 9.85], [-3.08, -4.35, 11.39], [-1.54, -1.08, 11.4], [-1.54, -2.18, 12.93], [-3.08, -3.26, 12.93], [-3.08, -4.35, 14.47], [-1.54, -1.09, 14.47], [-1.54, -2.18, 16.01], [-3.08, -3.26, 16.01], [-3.08, -4.35, 17.55], [-1.54, -1.09, 17.55], [-1.54, -2.18, 19.08], [-3.08, -3.26, 19.09], [-3.09, -4.36, 20.62], [-1.54, -1.08, 20.61], [-1.55, -2.19, 22.15], [-3.09, -3.26, 22.21], [-3.11, -4.59, 23.54], [-1.53, -1.1, 23.6], [1.53, -6.75, 7.04], [-0.0, -7.57, 6.8], [-0.0, -8.7, 8.27], [1.54, -5.41, 8.31], [1.54, -6.53, 9.88], [-0.0, -7.62, 9.85], [-0.0, -8.7, 11.39], [1.54, -5.43, 11.4], [1.54, -6.53, 12.93], [0.0, -7.61, 12.93], [0.0, -8.7, 14.47], [1.54, -5.44, 14.47], [1.54, -6.53, 16.01], [0.0, -7.61, 16.01], [0.0, -8.7, 17.55], [1.54, -5.44, 17.55], [1.54, -6.53, 19.08], [0.0, -7.61, 19.08], [0.0, -8.7, 20.61], [1.53, -5.43, 20.61], [1.53, -6.5, 22.15], [0.02, -7.58, 22.13], [0.01, -8.67, 23.64], [1.46, -5.41, 23.7], [1.53, -2.4, 7.04], [-0.0, -3.22, 6.8], [-0.0, -4.35, 8.27], [-7.69, -5.41, 8.31], [1.54, -2.18, 9.88], [-0.0, -3.27, 9.85], [-0.0, -4.35, 11.39], [-7.69, -5.43, 11.4], [-7.69, -6.53, 12.93], [0.0, -3.26, 12.93], [0.0, -4.35, 14.47], [-7.69, -5.44, 14.47], [1.54, -2.18, 16.01], [0.0, -3.26, 16.01], [0.0, -4.35, 17.55], [-7.69, -5.44, 17.55], [-7.69, -6.52, 19.08], [-0.0, -3.26, 19.08], [-0.02, -4.36, 20.6], [-7.68, -5.44, 20.62], [1.52, -2.18, 22.18], [-0.01, -3.25, 22.12], [-0.08, -4.35, 23.6], [-7.75, -5.42, 23.62], [-1.54, -11.1, 7.04], [-3.08, -11.92, 6.8], [-3.08, -13.05, 8.27], [-1.54, -9.76, 8.31], [-1.54, -10.88, 9.88], [-3.08, -11.97, 9.85], [-3.08, -13.05, 11.39], [-1.54, -9.78, 11.4], [-1.54, -10.88, 12.93], [-3.08, -11.96, 12.93], [-9.23, -4.35, 14.47], [-1.54, -9.79, 14.47], [-1.54, -10.88, 16.01], [-3.08, -11.96, 16.01], [0.0, -0.0, 17.55], [-1.54, -9.79, 17.55], [-1.54, -10.88, 19.08], [-3.08, -11.96, 19.08], [-9.22, -4.36, 20.6], [-1.53, -9.79, 20.61], [-1.5, -10.87, 22.17], [-3.06, -11.93, 22.13], [-0.03, -0.09, 23.55], [-1.45, -9.74, 23.59], [4.61, -6.75, 7.04], [3.07, -7.57, 6.8], [3.08, -8.7, 8.27], [-4.62, -9.76, 8.31], [4.61, -6.53, 9.88], [3.07, -7.62, 9.85], [3.08, -8.7, 11.39], [-4.62, -9.78, 11.4], [-4.61, -10.88, 12.93], [3.08, -7.61, 12.93], [3.08, -8.7, 14.47], [-4.61, -9.79, 14.47], [-4.61, -10.88, 16.01], [3.08, -7.61, 16.01], [3.08, -8.7, 17.55], [-4.61, -9.79, 17.55], [-4.61, -10.87, 19.07], [3.07, -7.61, 19.08], [3.08, -8.7, 20.61], [-4.61, -9.77, 20.6], [-4.59, -10.86, 22.1], [3.09, -7.55, 22.13], [3.21, -8.7, 23.59], [-4.59, -9.81, 23.67], [-4.62, -6.75, 7.04], [-6.15, -7.57, 6.8], [-6.15, -8.7, 8.27], [-4.62, -5.41, 8.31], [-4.62, -6.53, 9.88], [-6.15, -7.62, 9.85], [-6.15, -8.7, 11.39], [-4.62, -5.43, 11.4], [-4.61, -6.53, 12.93], [-6.15, -7.61, 12.93], [-6.15, -8.7, 14.47], [-4.61, -5.44, 14.47], [-4.61, -6.53, 16.01], [-6.15, -7.61, 16.01], [-6.15, -8.7, 17.55], [-4.61, -5.44, 17.55], [-4.62, -6.53, 19.08], [-6.15, -7.61, 19.09], [3.07, -4.35, 20.61], [-4.62, -5.46, 20.62], [-4.64, -6.56, 22.19], [-6.18, -7.65, 22.2], [3.07, -4.45, 23.7], [-4.67, -5.45, 23.61], [1.5, -9.6, 41.2], [-0.13, -8.0, 39.75], [2.08, -7.49, 38.33], [1.61, -9.73, 35.57], [-0.03, -8.13, 34.32], [-0.52, -10.33, 32.81], [1.69, -9.82, 31.55], [0.08, -8.2, 28.87], [2.29, -7.83, 27.15], [1.8, -10.12, 25.95], [-3.49, -4.7, 41.2], [-5.13, -3.11, 39.75], [-2.92, -2.6, 38.33], [-3.39, -4.83, 35.57], [-5.03, -3.24, 34.32], [-5.52, -5.43, 32.81], [-3.31, -4.93, 31.55], [-4.88, -3.25, 28.95], [-2.62, -2.87, 27.52], [-3.21, -5.04, 26.25], [-2.34, -8.51, 41.2], [-3.98, -6.91, 39.75], [-1.77, -6.41, 38.33], [-2.24, -8.64, 35.57], [-3.88, -7.04, 34.32], [-4.37, -9.24, 32.81], [-2.16, -8.73, 31.55], [-3.92, -7.14, 29.02], [-1.61, -6.6, 27.64], [-2.21, -8.68, 26.16], [-7.34, -3.61, 41.2], [-2.82, -10.72, 39.75], [-0.61, -10.21, 38.33], [-7.24, -3.74, 35.57], [-2.72, -10.85, 34.32], [6.01, -8.7, 32.81], [-7.16, -3.84, 31.55], [-2.7, -11.01, 28.74], [-0.4, -10.39, 27.47], [-6.94, -3.87, 26.08], [-6.19, -7.42, 41.2], [-7.82, -5.83, 39.75], [-5.61, -5.32, 38.33], [-6.09, -7.55, 35.57], [-7.72, -5.96, 34.32], [1.02, -3.8, 32.81], [-6.0, -7.65, 31.55], [-7.66, -6.05, 28.94], [-5.45, -5.47, 27.57], [-6.0, -7.76, 26.08], [4.2, -6.88, 41.2], [2.56, -5.28, 39.75], [-4.46, -9.13, 38.33], [4.3, -7.01, 35.57], [2.66, -5.41, 34.32], [2.17, -7.61, 32.81], [4.38, -7.1, 31.55], [2.68, -5.72, 28.72], [-4.35, -9.37, 27.44], [4.65, -7.09, 25.34], [-0.8, -1.98, 41.2], [3.72, -9.09, 39.75], [5.92, -8.58, 38.33], [-0.7, -2.11, 35.57], [3.82, -9.22, 34.32], [-2.83, -2.72, 32.81], [-0.62, -2.21, 31.55], [3.98, -9.21, 28.66], [-0.01, -0.16, 27.23], [-0.45, -2.57, 25.82], [0.35, -5.79, 41.2], [-1.28, -4.2, 39.75], [0.93, -3.69, 38.33], [0.45, -5.92, 35.57], [-1.18, -4.33, 34.32], [-1.68, -6.52, 32.81], [0.53, -6.02, 31.55], [-0.99, -4.42, 28.96], [1.1, -3.99, 27.48], [0.57, -6.61, 25.5]], "relaxed_positions_A": [[-4.62, -2.4, 7.04], [-6.15, -3.22, 6.8], [-6.15, -4.35, 8.27], [1.54, -9.76, 8.31], [-4.62, -2.18, 9.88], [-6.15, -3.27, 9.85], [-6.15, -4.35, 11.39], [1.54, -9.78, 11.4], [-4.61, -2.18, 12.93], [-6.15, -3.26, 12.93], [-6.15, -4.35, 14.47], [1.54, -9.79, 14.47], [-4.61, -2.18, 16.01], [-6.15, -3.26, 16.01], [-6.15, -4.35, 17.55], [1.54, -9.79, 17.55], [1.54, -10.87, 19.11], [-6.15, -3.26, 19.1], [-6.14, -4.36, 20.64], [1.54, -9.78, 20.67], [1.54, -10.86, 22.25], [-6.13, -3.25, 22.21], [-6.19, -4.53, 23.59], [1.59, -9.6, 23.75], [-1.54, -6.75, 7.04], [-3.08, -7.57, 6.8], [-3.08, -8.7, 8.27], [-1.54, -5.41, 8.31], [-1.54, -6.53, 9.88], [-3.08, -7.62, 9.85], [-3.08, -8.7, 11.39], [-1.54, -5.43, 11.4], [-1.54, -6.53, 12.93], [-3.08, -7.61, 12.93], [-3.08, -8.7, 14.47], [-1.54, -5.44, 14.47], [-1.54, -6.53, 16.01], [-3.08, -7.61, 16.01], [-3.08, -8.7, 17.55], [-1.54, -5.44, 17.55], [-1.54, -6.53, 19.08], [-3.08, -7.61, 19.08], [-3.06, -8.7, 20.62], [-1.55, -5.45, 20.62], [-1.54, -6.52, 22.18], [-3.09, -7.61, 22.19], [-3.0, -8.82, 23.63], [-1.53, -5.41, 23.64], [-1.54, -2.4, 7.04], [-3.08, -3.22, 6.8], [-3.08, -4.35, 8.27], [-1.54, -1.06, 8.31], [-1.54, -2.18, 9.88], [-3.08, -3.27, 9.85], [-3.08, -4.35, 11.39], [-1.54, -1.08, 11.4], [-1.54, -2.18, 12.93], [-3.08, -3.26, 12.93], [-3.08, -4.35, 14.47], [-1.54, -1.09, 14.47], [-1.54, -2.18, 16.01], [-3.08, -3.26, 16.01], [-3.08, -4.35, 17.55], [-1.54, -1.09, 17.55], [-1.54, -2.17, 19.09], [-3.08, -3.26, 19.1], [-3.1, -4.37, 20.64], [-1.54, -1.09, 20.62], [-1.56, -2.19, 22.17], [-3.1, -3.26, 22.22], [-3.12, -4.57, 23.58], [-1.54, -1.1, 23.63], [1.53, -6.75, 7.04], [-0.0, -7.57, 6.8], [-0.0, -8.7, 8.27], [1.54, -5.41, 8.31], [1.54, -6.53, 9.88], [-0.0, -7.62, 9.85], [-0.0, -8.7, 11.39], [1.54, -5.43, 11.4], [1.54, -6.53, 12.93], [0.0, -7.61, 12.93], [0.0, -8.7, 14.47], [1.54, -5.44, 14.47], [1.54, -6.53, 16.01], [0.0, -7.61, 16.01], [0.0, -8.7, 17.55], [1.54, -5.44, 17.55], [1.54, -6.53, 19.08], [0.0, -7.61, 19.09], [-0.0, -8.7, 20.63], [1.53, -5.43, 20.62], [1.52, -6.5, 22.17], [0.01, -7.58, 22.15], [-0.01, -8.68, 23.65], [1.47, -5.39, 23.73], [1.53, -2.4, 7.04], [-0.0, -3.22, 6.8], [-0.0, -4.35, 8.27], [-7.69, -5.41, 8.31], [1.54, -2.18, 9.88], [-0.0, -3.27, 9.85], [-0.0, -4.35, 11.39], [-7.69, -5.43, 11.4], [-7.69, -6.53, 12.93], [0.0, -3.26, 12.93], [0.0, -4.35, 14.47], [-7.69, -5.44, 14.47], [1.54, -2.18, 16.01], [0.0, -3.26, 16.01], [0.0, -4.35, 17.55], [-7.69, -5.44, 17.55], [-7.69, -6.52, 19.09], [-0.0, -3.26, 19.08], [-0.02, -4.36, 20.61], [-7.68, -5.44, 20.62], [1.52, -2.19, 22.18], [-0.02, -3.25, 22.13], [-0.08, -4.37, 23.59], [-7.74, -5.44, 23.64], [-1.54, -11.1, 7.04], [-3.08, -11.92, 6.8], [-3.08, -13.05, 8.27], [-1.54, -9.76, 8.31], [-1.54, -10.88, 9.88], [-3.08, -11.97, 9.85], [-3.08, -13.05, 11.39], [-1.54, -9.78, 11.4], [-1.54, -10.88, 12.93], [-3.08, -11.96, 12.93], [-9.23, -4.35, 14.47], [-1.54, -9.79, 14.47], [-1.54, -10.88, 16.01], [-3.08, -11.96, 16.01], [0.0, 0.0, 17.55], [-1.54, -9.79, 17.55], [-1.53, -10.87, 19.09], [-3.07, -11.96, 19.08], [-9.22, -4.36, 20.62], [-1.53, -9.79, 20.61], [-1.5, -10.86, 22.19], [-3.06, -11.92, 22.16], [-0.02, -0.15, 23.51], [-1.46, -9.76, 23.63], [4.61, -6.75, 7.04], [3.07, -7.57, 6.8], [3.08, -8.7, 8.27], [-4.62, -9.76, 8.31], [4.61, -6.53, 9.88], [3.07, -7.62, 9.85], [3.08, -8.7, 11.39], [-4.62, -9.78, 11.4], [-4.61, -10.88, 12.93], [3.08, -7.61, 12.93], [3.08, -8.7, 14.47], [-4.61, -9.79, 14.47], [-4.61, -10.88, 16.01], [3.08, -7.61, 16.01], [3.08, -8.7, 17.55], [-4.61, -9.79, 17.55], [-4.61, -10.87, 19.08], [3.07, -7.61, 19.08], [3.08, -8.69, 20.62], [-4.61, -9.77, 20.61], [-4.59, -10.85, 22.13], [3.08, -7.55, 22.14], [3.21, -8.7, 23.59], [-4.6, -9.79, 23.69], [-4.62, -6.75, 7.04], [-6.15, -7.57, 6.8], [-6.15, -8.7, 8.27], [-4.62, -5.41, 8.31], [-4.62, -6.53, 9.88], [-6.15, -7.62, 9.85], [-6.15, -8.7, 11.39], [-4.62, -5.43, 11.4], [-4.61, -6.53, 12.93], [-6.15, -7.61, 12.93], [-6.15, -8.7, 14.47], [-4.61, -5.44, 14.47], [-4.61, -6.53, 16.01], [-6.15, -7.61, 16.01], [-6.15, -8.7, 17.55], [-4.61, -5.44, 17.55], [-4.61, -6.53, 19.08], [-6.15, -7.61, 19.09], [3.07, -4.35, 20.62], [-4.62, -5.47, 20.62], [-4.64, -6.56, 22.2], [-6.18, -7.65, 22.2], [3.07, -4.43, 23.7], [-4.67, -5.46, 23.64], [1.46, -9.63, 41.21], [-0.17, -8.03, 39.77], [2.04, -7.53, 38.34], [1.56, -9.76, 35.59], [-0.07, -8.16, 34.33], [-0.56, -10.36, 32.83], [1.65, -9.85, 31.57], [0.11, -8.2, 28.83], [2.3, -7.82, 27.16], [1.81, -10.13, 25.96], [-3.53, -4.73, 41.21], [-5.17, -3.14, 39.77], [-2.96, -2.63, 38.34], [-3.43, -4.86, 35.59], [-5.07, -3.27, 34.33], [-5.56, -5.47, 32.83], [-3.35, -4.96, 31.57], [-4.84, -3.27, 28.97], [-2.6, -2.88, 27.55], [-3.21, -5.03, 26.26], [-2.38, -8.54, 41.21], [-4.02, -6.95, 39.77], [-1.81, -6.44, 38.34], [-2.28, -8.67, 35.59], [-3.92, -7.07, 34.33], [-4.41, -9.27, 32.83], [-2.2, -8.76, 31.57], [-3.88, -7.16, 29.03], [-1.61, -6.63, 27.63], [-2.19, -8.69, 26.16], [-7.38, -3.64, 41.21], [-2.86, -10.75, 39.77], [-0.65, -10.24, 38.34], [-7.28, -3.77, 35.59], [-2.76, -10.88, 34.33], [5.97, -8.73, 32.83], [-7.2, -3.87, 31.57], [-2.67, -11.02, 28.74], [-0.4, -10.4, 27.46], [-6.91, -3.88, 26.1], [-6.23, -7.45, 41.21], [-7.86, -5.86, 39.77], [-5.65, -5.35, 38.34], [-6.13, -7.58, 35.59], [-7.76, -5.99, 34.33], [0.97, -3.83, 32.83], [-6.04, -7.68, 31.57], [-7.62, -6.06, 28.99], [-5.44, -5.5, 27.59], [-5.98, -7.74, 26.1], [4.16, -6.91, 41.21], [2.52, -5.31, 39.77], [-4.5, -9.16, 38.34], [4.26, -7.04, 35.59], [2.62, -5.44, 34.33], [2.13, -7.64, 32.83], [4.34, -7.13, 31.57], [2.7, -5.72, 28.73], [-4.33, -9.38, 27.42], [4.54, -7.04, 25.38], [-0.84, -2.01, 41.21], [3.67, -9.12, 39.77], [5.88, -8.61, 38.34], [-0.74, -2.14, 35.59], [3.77, -9.25, 34.33], [-2.87, -2.75, 32.83], [-0.66, -2.24, 31.57], [4.01, -9.23, 28.66], [0.03, -0.17, 27.25], [-0.44, -2.55, 25.92], [0.31, -5.82, 41.21], [-1.32, -4.23, 39.77], [0.89, -3.72, 38.34], [0.41, -5.95, 35.59], [-1.22, -4.36, 34.33], [-1.72, -6.55, 32.83], [0.49, -6.05, 31.57], [-0.96, -4.46, 28.97], [1.13, -3.97, 27.52], [0.57, -6.57, 25.57]], "largest_force_eV_per_A": 0.046}, "notes_on_the_results": {"warnings": ["Alone, the slab of SiC has states deep in its gap, as a face that isn't fully reconstructed does. Its bare levels, the dipole and the work may therefore be far from a real surface's, and so may the line-up where the crystals hardly bond."]}, "run_times": ["structure search with the learned potential PET-MAD and D3 (272 atoms): 857 s on 16 vCPUs (AMD EPYC).", "r²SCAN+rVV10 potentials and edges of a bulk crystal in our DFT code (2 atoms): 6 s on 16 vCPUs (Intel Xeon).", "HSE06 band edges of a bulk crystal in our DFT code (2 atoms): 8 s on 16 vCPUs (Intel Xeon).", "r²SCAN+rVV10 relaxation of a slab in our DFT code, 3 runs (80 to 272 atoms): 79 to 799 s each on 16 vCPUs (AMD EPYC, Intel Xeon).", "r²SCAN+rVV10 single point of a slab in our DFT code (272 atoms): 236 s on 60 vCPUs (AMD EPYC).", "r²SCAN+rVV10 single point of a slab in our DFT code, 2 runs (80 to 192 atoms): 204 to 230 s each on 16 vCPUs (Intel Xeon)."]}